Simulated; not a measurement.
{"series": "Pairs of Zn on a site of Si with a defect on a site of Si in silicon, at the charge -1", "what_changes": "the partner", "about": "These values are gathered from the members' own records, and the series may have further members that aren't given here. A pair of members is compared in the methods that have both. The methods disagree on it if two put it in opposite orders, each by more than any stated margin, and it's otherwise too close to tell if one is within that margin. Signs are counted likewise. A percentage is null where the mean size is within the margin. Agreement between methods doesn't show that they're right.", "quantities": [{"quantity": "the relaxation volume with the Fermi level tied to the valence band's edge, in Å³", "methods_and_checks": ["Plane-wave PAW DFT, from supercells' stresses, with each method on its own lattice. Against measurements, and as a share of their mean size, HSE06 missed the volumes of 12 dopants in Si, Ge, GaAs and diamond by 20% on average, the pressure shifts of 16 levels in Si, Ge, GaAs and InP by 19%, and the traceless dipoles of 6 defects in Si and diamond by 26%, with every clear sign right. Most of those levels' shifts are largely the band's own. No other host was checked, and so no oxide or nitride."], "members": [{"member": "Al on a site of Si", "HSE06": 8.5, "DD-r²SCAN": 7.4, "r²SCAN": 6.8}, {"member": "As on a site of Si", "HSE06": 4.2, "DD-r²SCAN": 3.3, "r²SCAN": 3.2}, {"member": "B on a site of Si", "HSE06": -7.6, "DD-r²SCAN": -8.3, "r²SCAN": -9.1}, {"member": "Bi on a site of Si", "HSE06": 16.5, "DD-r²SCAN": 16.0, "r²SCAN": 16.0}, {"member": "C on a site of Si", "HSE06": -21.6, "DD-r²SCAN": -22.1, "r²SCAN": -22.6}, {"member": "Ga on a site of Si", "HSE06": 8.3, "DD-r²SCAN": 7.0, "r²SCAN": 6.4}, {"member": "In on a site of Si", "HSE06": 14.1, "DD-r²SCAN": 13.1, "r²SCAN": 12.7}, {"member": "N on a site of Si", "HSE06": -19.7, "DD-r²SCAN": -19.6, "r²SCAN": -19.6}, {"member": "Pt on a site of Si", "HSE06": 0.7, "DD-r²SCAN": 0.0, "r²SCAN": -0.2}, {"member": "Sb on a site of Si", "HSE06": 13.2, "DD-r²SCAN": 12.5, "r²SCAN": 12.4}, {"member": "Sn on a site of Si", "HSE06": 13.3, "DD-r²SCAN": 12.5, "r²SCAN": 12.4}, {"member": "Zn on a site of Si", "HSE06": 7.0, "DD-r²SCAN": 5.4, "r²SCAN": 4.9}, {"member": "a vacancy of Si", "HSE06": -23.7, "DD-r²SCAN": -23.9, "r²SCAN": -24.2}], "agreement": {"margin": 0.7, "all methods": {"on_each_member's_sign": {"agree": 12, "disagree": 0, "too_close_to_tell": 1}, "on_each_pair's_order": {"agree": 74, "disagree": 0, "too_close_to_tell": 4}}, "DD-r²SCAN against HSE06": {"on_each_member's_sign": {"agree": 12, "disagree": 0, "too_close_to_tell": 1}, "on_each_pair's_order": {"agree": 74, "disagree": 0, "too_close_to_tell": 4}, "mean_difference": -0.762, "mean_absolute_difference_as_percent_of_the_mean_size": 6.4, "mean_absolute_difference_in_changes_between_members_as_percent_of_their_mean_size": 3.2}, "r²SCAN against HSE06": {"on_each_member's_sign": {"agree": 12, "disagree": 0, "too_close_to_tell": 1}, "on_each_pair's_order": {"agree": 74, "disagree": 0, "too_close_to_tell": 4}, "mean_difference": -1.08, "mean_absolute_difference_as_percent_of_the_mean_size": 9.0, "mean_absolute_difference_in_changes_between_members_as_percent_of_their_mean_size": 4.4}}}]}